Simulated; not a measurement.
{"formula": "Sr3PdIrO6", "space_group": "C2/c", "property": "magnetic ordering temperature, exchange couplings and magnons", "method": {"name": "r²SCAN fit to collinear orders' energies, with a classical Monte Carlo", "program": "The DFT code and UppASD 6.0.2", "known_error": "On insulators in our tests, it came within a quarter of the measured ordering temperature for 8 of 17, and was mostly too high."}, "notes": ["These values belong to the calculated collinear order, which may well not be the real one, and another order would have others.", "The couplings are from the energies of collinear orders, with the relaxed crystal held. 14 runs were made, in cells of up to 44 atoms. The k-meshes have 27 to 54 points.", "The Curie–Weiss temperature is much rougher than an ordering temperature, and can have the wrong sign where couplings compete.", "A coupling's neighbours are the number of such pairs that an atom of its first site has, on average.", "With the same couplings, quantum spins S would have mean-field and Curie–Weiss temperatures (S + 1)/S times as large as these classical ones.", "The values leave out spin–orbit coupling.", "The remaining notes are on the crystal's structure and ground state.", "The ground state's two gaps alone don't show whether spin–orbit coupling has inverted the bands.", "The magnetic orders were compared without spin–orbit coupling, which is strong on Ir, and can change which is lowest.", "r²SCAN can choose the wrong magnetic order, or give one to a crystal that really has none."], "caution": "Some of these results are doubtful; see the notes after them.", "structure": {"cell": {"a": 9.442, "b": 9.793, "c": 6.757, "beta": 90.35}, "sites": [["Sr", "4e", 0, 0.5978, 0.25], ["Sr", "8f", 0.1843, 0.0763, 0.6249], ["Pd", "4e", 0, 0.1804, 0.25], ["Ir", "4c", 0.25, 0.25, 0], ["O", "8f", 0.0564, 0.1652, 0.9584], ["O", "8f", 0.153, 0.4269, 0.0658], ["O", "8f", 0.2163, 0.1801, 0.2812]], "relaxed_in": "r²SCAN", "starting_structure": "a guess, made by putting other elements into another crystal's structure, and relaxing or resizing it with learned potentials"}, "values": {"neel_temperature_K": null, "mean_field_temperature_K": 15, "curie_weiss_temperature_K": -11, "model_keeps_the_order": true, "magnon_bandwidth_meV": 9.3, "fastest_magnon_speed_km_per_s": 5.8, "mean_spins_with_what_they_induce_μB": {"Ir": 1.0}, "chief_couplings": [{"pair": "Ir–Ir", "distance_Å": 5.79, "neighbours": 2, "spins": "opposed", "J_meV": 0.04}, {"pair": "Ir–Ir", "distance_Å": 5.82, "neighbours": 2, "spins": "opposed", "J_meV": -1.44}, {"pair": "Ir–Ir", "distance_Å": 5.95, "neighbours": 4, "spins": "opposed", "J_meV": -0.14}, {"pair": "Ir–Ir", "distance_Å": 6.76, "neighbours": 2, "spins": "parallel", "J_meV": -0.13}, {"pair": "Ir–Ir", "distance_Å": 6.8, "neighbours": 4, "spins": "parallel", "J_meV": 0.21}]}, "ground_state": {"method": "r²SCAN", "program": "dft", "energy_above_hull_meV_per_atom": 7, "magnetic_order": "antiferromagnetic"}, "notes_on_the_results": {"notes": ["They are fitted to E = −Σ J e·e over pairs of unit vectors, so a positive J favours parallel spins. There are 6 couplings, out to 6.8 Å, which take in those of longer bonds. The fit misses the energies by 0.04 meV per spin, where those energies span 3.6 meV per spin. So large a misfit could hide weak couplings that matter, so the results are rough.", "All of one atom's couplings add up to: Ir +3.90 meV. In such a sum each counts as positive where it favours this order. In the model, parallel spins lie 3.3 meV per spin above this order, with the structure held.", "Cooled in UppASD, the model ends in a spiral or canted state, under 0.01 meV per spin below this order. That gain is only 0.1% of the cooled state's energy. In that state the Ir–Ir pairs at 6.76 Å that are parallel in this order have a mean cosine of +0.77, and the Ir–Ir pairs at 6.80 Å that are parallel in this order have a mean cosine of +0.96. That is so near to this order that it counts as the same.", "In a classical Monte Carlo (UppASD) it orders at 7.5 K, against 15 K in mean field. In one direction the order has next to no stiffness, so the Monte Carlo's figure depends much on the shape of the sample that was simulated, and isn't given as a value.", "The magnons are from linear spin-wave theory without anisotropy. The long waves' speed in the slowest direction couldn't be settled.", "The remaining notes are on the crystal's structure and ground state.", "Without a U, the gap in r²SCAN of a compound with moments on an open d shell can be several times too narrow."]}, "run_times": {"this_property": ["r²SCAN single point, 14 runs (spin-polarised): from 13 s (22 atoms, 54 k-points) to 71 s (44 atoms, 30 k-points) on 16 vCPUs (AMD EPYC), summing to 9.1 min.", "UppASD, classical Heisenberg Monte Carlo temperature scan with the model's ground state and spin waves (2 spins and 14 couplings per cell, supercells of some thousands of spins): 9.6 min on 16 vCPUs (AMD EPYC).", "Together these used 5.0 vCPU-hours."]}}